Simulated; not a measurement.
{"step": "Al(CH3CH(CH2)CH3)Cl2* → Al(CH3CH(CH2)CH3)Cl* + Cl*", "abbreviations": {"CH3CH(CH2)CH3": "isobutyl, C4H9"}, "face": "Al₃Sc(111)", "method": "r²SCAN+rVV10 single points in two plane-wave PAW programs, our DFT code and VASP 6.6.1 (at 600 eV, mostly on its GW or hard potentials, with real-space projectors and from a rough start in RPBE), on a saddle and the minima on its two sides, as rev-vdW-DF2 made them from a learned potential's path. They share the slab of 64 atoms, the k-mesh and the smearing. Both values are without spin, so that they can be compared. rev-vdW-DF2 found no moment at the saddle, though r²SCAN may have a lower, magnetic state. The minima needn't be the lowest states of the reactants and products, and a star marks what is adsorbed. This tests the programs, and says nothing of the functional's own error.", "bonded": {"before": "Al to 2 Al and 1 Sc; Cl to 1 Sc; Cl to 1 Al and 1 Sc", "top": "Al to 2 Al and 1 Sc; Cl to 1 Sc (×2)", "after": "Al to 2 Al and 1 Sc; Cl to 1 Sc; Cl to 1 Al and 1 Sc"}, "top_above_the_minimum_before_it_eV": {"our DFT code": 0.118, "VASP": 0.119, "difference": "0.001 eV, 0.8% of their mean size"}, "top_above_the_minimum_after_it_eV": {"our DFT code": 0.373, "VASP": 0.378, "difference": "0.005 eV, 1.3% of their mean size"}, "run_times": ["r²SCAN+rVV10 single point on a slab in our DFT code, with a search for lower electronic states, 3 runs (80 atoms): 93 to 227 s each on 16 vCPUs (AMD EPYC, Intel Xeon)."]}